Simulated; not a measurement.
{"series": "Reactions of Al(CH3)2Cl in the gas: insertion at Al–CH3", "what_changes": "the other molecule", "about": "These values are gathered from the members' own records, and the series may have further members that aren't given here. A pair of members is compared in the methods that have both. The methods disagree on it if two put it in opposite orders, each by more than any stated margin, and it's otherwise too close to tell if one is within that margin. Signs are counted likewise. A percentage is null where the mean size is within the margin. Agreement between methods doesn't show that they're right.", "quantities": [{"quantity": "the reaction's enthalpy at 298 K, in kJ/mol", "methods_and_checks": ["Single points in def2-TZVPD in PySCF, on ωB97X-D3(BJ) structures (or in a few cases ωB97X-V's) that the learned potential OrbMol-v2 proposed, with harmonic thermal terms. Each is one reaction of free molecules in the gas, which was listed by rule, and the pair may react faster in another way. Against measurements on small molecules, ωB97M-V missed three of our five marks. Its reaction enthalpies are off by 7 kJ/mol on average (8%) in 27 cases with no transition metal, which passed, and by 20 (24%) in 14 with one, which missed. Its 16 rates of abstraction are off threefold on average, which passed. Its 12 other rates are off twentyfold, and their changes between like cases by 106%, which missed. The worst are its only two of transition metals: Ti(NMe2)4 with NH3 is ten million times too slow, for no known reason, and Fe(CO)4 with H2, which changes spin, 20,000 times too fast. Its 20 activation energies are off by 7 kJ/mol (42%), which missed. In that order CCSD(T), which lacks that Ti case, is off by 6%, 16%, elevenfold, eightfold and 21%. Four more cases have no calculated rate. Nearly all the rates are of silanes and germanes, and none is of Mo, W, Ru, Rh or Ir, nor of an exchange between centres, a silylation, an addition to an oxo or a transfer of O."], "members": [{"member": "Al(CH3)2Cl + GeH2 → Al(GeH2CH3)(CH3)Cl", "note": "Its own record has doubts.", "ωB97M-V": -151.9, "PW6B95-D3(BJ)": -159.2, "PBE0-D3(BJ)": -177.1, "r²SCAN-D4": -177.2}, {"member": "Al(CH3)2Cl + SiCl2 → Al(SiCl2CH3)(CH3)Cl", "note": "Its own record has doubts.", "ωB97M-V": -135.7, "PW6B95-D3(BJ)": -147.5, "PBE0-D3(BJ)": -165.9, "r²SCAN-D4": -161.7}, {"member": "Al(CH3)2Cl + SiF2 → Al(SiF2CH3)(CH3)Cl", "ωB97M-V": -112.5, "PW6B95-D3(BJ)": -129.0, "PBE0-D3(BJ)": -145.9, "r²SCAN-D4": -146.1}, {"member": "Al(CH3)2Cl + SiH2 → Al(SiH2CH3)(CH3)Cl", "note": "Its own record has doubts.", "ωB97M-V": -208.3, "PW6B95-D3(BJ)": -225.1, "PBE0-D3(BJ)": -240.2, "r²SCAN-D4": -240.3}, {"member": "Al(CH3)2Cl + SiHCl → Al(SiHClCH3)(CH3)Cl", "note": "Its own record has doubts.", "ωB97M-V": -175.1, "PW6B95-D3(BJ)": -188.7, "PBE0-D3(BJ)": -205.7, "r²SCAN-D4": -203.8}], "agreement": {"margin": 4.0, "all methods": {"on_each_member's_sign": {"agree": 5, "disagree": 0}, "on_each_pair's_order": {"agree": 10, "disagree": 0}}, "PW6B95-D3(BJ) against ωB97M-V": {"on_each_member's_sign": {"agree": 5, "disagree": 0}, "on_each_pair's_order": {"agree": 10, "disagree": 0}, "mean_difference": -13.2, "mean_absolute_difference_as_percent_of_the_mean_size": 8.4, "mean_absolute_difference_in_changes_between_members_as_percent_of_their_mean_size": 10.3}, "PBE0-D3(BJ) against ωB97M-V": {"on_each_member's_sign": {"agree": 5, "disagree": 0}, "on_each_pair's_order": {"agree": 10, "disagree": 0}, "mean_difference": -30.3, "mean_absolute_difference_as_percent_of_the_mean_size": 19.3, "mean_absolute_difference_in_changes_between_members_as_percent_of_their_mean_size": 7.8}, "r²SCAN-D4 against ωB97M-V": {"on_each_member's_sign": {"agree": 5, "disagree": 0}, "on_each_pair's_order": {"agree": 10, "disagree": 0}, "mean_difference": -29.1, "mean_absolute_difference_as_percent_of_the_mean_size": 18.6, "mean_absolute_difference_in_changes_between_members_as_percent_of_their_mean_size": 9.8}}}]}